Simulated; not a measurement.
{"material": "Cc Cu₂SiS₃(010) on Pnma Sr₃GeO(100)", "family": "junctions of semiconductors and insulators", "design": {"substrate": "Sr3GeO", "film": "Cu2SiS3", "fit": 1}, "method": "One abrupt interface between two stoichiometric slabs in vacuum, at 0 K, with the film strained to the substrate. Indices are on the axes of each space group's standard setting. Each crystal was relaxed beforehand in r²SCAN+rVV10 in VASP. The learned potential PET-MAD ranked its faces and endings, and with D3 chose the arrangement, and but for magnetic metals and some other magnets set the film's thinning and inner displacements and each slab's far face, which DFT holds as they are. r²SCAN+rVV10 in our DFT code (PAW, 480 eV, dipole correction) relaxed up to 6 Å on each side of the interface, and the same atoms of each slab alone, for up to three pairs of endings. The values are those of the pair with the highest work of separation less the cost of its two cuts, which is the potential's less what the bare slabs gain in DFT. Band edges are those of the unstrained bulk crystals in HSE06, plus any spin–orbit shift from r²SCAN in VASP, lined up by the atoms' potentials in each slab's middle, and followed to the interface along any field there.", "check_against_measurements": {"summary": "The valence offsets were compared with published measurements on 103 pairs, whatever face was measured, and the conduction offsets on 40, many of them derived from measured gaps. They were 0.91 and 0.93 eV off (root mean square). Half of the valence offsets were within 0.38 eV, but 19 missed by over 1 eV, and the worst by 3.9 eV. Sorted afterwards, those with a face that is said to be made neutral by a partly filled plane, or with a warning of a field, did no better than predicting no change, and those with a gap of over 6 eV were about 1.2 eV off. The work and the dipole are unchecked. About a fifth of the library was added after this comparison: most of its magnets, ordered alloys and semimetals, every crystal of over 24 atoms, and those with Pr, Nd or a noble gas.", "properties": {"valence offset": {"bar": "missed, with a mean error in a change of 0.92 eV, against a bar of 0.35 and 1.76 for predicting no change", "least_change_taken_as_resolved": "0.95 eV"}, "conduction offset": {"bar": "missed, with a mean error in a change of 0.70 eV, against a bar of 0.35 and 1.42 for predicting no change", "least_change_taken_as_resolved": "0.95 eV"}}}, "known_limit": "Our DFT code often warns that a k-mesh, which is shifted off Γ, lacks the crystal's symmetry. For 107 bulk crystals with that warning, the HSE06 gaps were within 0.1 eV of VASP's. Its effect on the slabs is untested.", "warnings": ["Nothing tests how far the two crystals would react in time, or whether this interface could be grown. Other faces, endings or oxygen contents can give very different values."], "caution": "Some of these results are doubtful; see the notes after them.", "substrate": {"formula": "Sr3GeO", "space_group": "Pnma", "lattice_lengths_A": [7.117, 10.069, 7.128], "face": "(100)", "cells_in_the_ending": 1, "outer_planes_before_relaxing": "Sr₂, Sr₂Ge₂O₂ at 1.6 Å", "on_the_relaxed_bare_face": "each element's outermost atom lies at a depth of 0.0 Å for Sr, 1.3 Å for O and 1.5 Å for Ge", "hse06_gap_eV": 0.66, "r2scan_rvv10_gap_without_spin_orbit_coupling_eV": 0.51, "spin_orbit_coupling_included": true, "bare_ionisation_energy_eV": 1.98, "bare_electron_affinity_eV": 1.32}, "film": {"formula": "Cu2SiS3", "space_group": "Cc", "lattice_lengths_A": [6.284, 11.067, 6.266], "face": "(010)", "cells_in_the_ending": 1, "outer_planes_before_relaxing": "CuSiS₂, Cu₂S₂ at 1.9 Å", "on_the_relaxed_bare_face": "each element's outermost atom lies at a depth of 0.0 Å for S, 0.9 Å for Si and 0.9 Å for Cu", "note": "The lattice lengths are the unstrained crystal's, and the bare levels the strained film's.", "hse06_gap_eV": 2.51, "r2scan_rvv10_gap_without_spin_orbit_coupling_eV": 1.66, "spin_orbit_coupling_included": true, "bare_ionisation_energy_eV": 6.08, "bare_electron_affinity_eV": 3.57}, "fit": "2 cells of Cu₂SiS₃(010) on 1 of Sr₃GeO(100), with [101] along [001], in 71.8 Å² and 166 atoms; the film is strained by −1.0% and −3.0% in the plane and +1.4% along its normal", "values": {"valence_offset_eV": -1.59, "conduction_offset_eV": 0.26, "work_of_separation_J_per_m2": 1.41, "shortest_distance_across_A": 2.52, "interface_dipole_eV": 2.51, "alignment": "straddling (type I), with the lower conduction edge in Sr₃GeO and the higher valence edge in Sr₃GeO"}, "standard_errors": {}, "definitions": {"valence_offset_eV": "The film's valence edge less the substrate's.", "conduction_offset_eV": "The film's conduction edge less the substrate's.", "work_of_separation_J_per_m2": "The energy to part the interface into two relaxed slabs, with the film still strained.", "shortest_distance_across_A": "The shortest distance between an atom of the substrate and one of the film.", "interface_dipole_eV": "How far joining raises the film's levels against the substrate's, from where a common vacuum level puts them."}, "search": ["the learned potential PET-MAD, with D3's dispersion, relaxed 48 placings of 2 pairs of endings, and has a work of separation of 1.42 J/m² for this one", "Sr₃GeO ends, before relaxing and in one cell of its face, in Sr₂, Sr₂Ge₂O₂ at 1.6 Å", "Cu₂SiS₃ ends, before relaxing and in one cell of its face, in CuSiS₂, Cu₂S₂ at 1.9 Å"], "other_endings": ["in the same DFT with Sr₃GeO ending in Sr, Sr at 0.3 Å, Sr₂Ge₂O₂ at 2.0 Å (the cut goes through a plane of Sr₂, and leaves it partly filled, with Sr), which ranks 0.26 J/m² behind: valence offset −1.04 eV, conduction offset +0.80 eV, dipole +3.06 eV and work of separation 1.20 J/m², with a bare ionisation energy of 1.98 eV for Sr₃GeO and Si–Ge nearest across (its joined cell's furthest atom, of Sr, moved 2.38 Å; less sure, for next to no gap in the joined cell, a rearranged joined cell, a rearranged bare slab and the start of a reaction or of mixing)"], "bonding": "shortest distance across 2.52 Å (S–Ge, the film's atom first); contacts within 1.17 times their covalent radii and 0.7 Å of both atoms' shortest: S–Ge 2.8 per nm² at 2.52–2.60 Å, S–Sr 13.9 per nm² at 2.89–3.48 Å, Cu–Sr 4.2 per nm² at 3.12–3.52 Å, Si–Sr 4.2 per nm² at 3.21–3.53 Å", "structure": {"cell_A": [[7.128, 0.0, 0.0], [0.0, 10.069, 0.0], [0.0, 0.0, 60.48]], "symbols": "Sr Sr Ge Sr O O Sr Ge Sr Sr Sr Sr Ge Sr O O Sr Ge Sr Sr Sr Sr Ge Sr O O Sr Ge Sr Sr Sr Sr Ge Sr O O Sr Ge Sr Sr Sr Sr Ge Sr O O Sr Ge Sr Sr Sr Sr Ge Sr O O Sr Ge Sr Sr Sr Sr Ge Sr O O Sr Ge Sr Sr S S Si Cu S Cu Cu S Cu Si S S S S Si Cu S Cu Cu S Cu Si S S S S Si Cu S Cu Cu S Cu Si S S S S Si Cu S Cu Cu S Cu Si S S S S Si Cu S Cu Cu S Cu Si S S S S Si Cu S Cu Cu S Cu Si S S S S Si Cu S Cu Cu S Cu Si S S S S Si Cu S Cu Cu S Cu Si S S", "substrate_atoms": 70, "positions_from_the_learned_potential_A": [[1.28, 0.06, 6.91], [1.28, 4.98, 6.91], [0.22, 7.55, 8.33], [3.94, 2.52, 7.99], [3.37, 0.06, 8.21], [3.37, 4.97, 8.2], [3.49, 7.55, 8.24], [0.11, 2.52, 8.44], [5.58, 9.89, 9.66], [5.58, 5.21, 9.66], [2.05, 0.26, 10.27], [2.05, 4.78, 10.27], [3.64, 7.55, 11.62], [6.74, 2.52, 11.75], [7.12, 0.01, 11.76], [7.12, 5.02, 11.76], [0.34, 7.55, 11.74], [3.58, 2.52, 11.94], [5.17, 9.77, 13.36], [5.17, 5.33, 13.36], [1.61, 0.29, 13.7], [1.61, 4.74, 13.7], [7.1, 7.55, 15.19], [3.97, 2.52, 15.26], [3.56, 0.0, 15.31], [3.56, 5.03, 15.31], [3.16, 7.55, 15.35], [0.03, 2.52, 15.43], [5.52, 9.77, 16.92], [5.52, 5.33, 16.92], [1.95, 0.29, 17.26], [1.95, 4.74, 17.26], [3.59, 7.55, 18.75], [6.72, 2.52, 18.82], [0.0, 0.0, 18.87], [0.0, 5.03, 18.87], [0.41, 7.55, 18.91], [3.54, 2.52, 18.98], [5.17, 9.77, 20.47], [5.17, 5.33, 20.47], [1.61, 0.29, 20.82], [1.61, 4.74, 20.82], [7.1, 7.55, 22.31], [3.97, 2.52, 22.38], [3.56, 0.0, 22.42], [3.56, 5.03, 22.42], [3.16, 7.55, 22.47], [0.03, 2.52, 22.54], [5.52, 9.77, 24.03], [5.52, 5.33, 24.03], [1.95, 0.29, 24.37], [1.95, 4.74, 24.37], [3.53, 7.54, 25.72], [6.81, 2.52, 25.98], [0.01, 0.01, 25.93], [0.02, 5.03, 25.92], [0.36, 7.54, 25.93], [3.56, 2.51, 26.06], [5.07, 9.78, 27.53], [5.04, 5.27, 27.58], [1.55, 0.07, 28.08], [1.5, 4.91, 28.08], [6.88, 7.54, 29.01], [3.47, 2.52, 29.74], [3.64, 10.02, 29.4], [3.57, 5.09, 29.48], [2.94, 7.49, 29.86], [6.77, 2.5, 29.19], [5.52, 9.82, 31.06], [5.61, 5.36, 31.17], [6.04, 4.83, 53.57], [2.34, 4.73, 53.42], [0.61, 5.56, 52.66], [4.2, 5.61, 52.61], [0.69, 7.28, 51.47], [2.51, 8.82, 51.55], [5.99, 8.71, 51.4], [0.64, 2.25, 51.18], [0.63, 6.12, 49.53], [4.34, 6.09, 49.48], [5.95, 4.76, 49.47], [2.52, 4.84, 49.38], [0.73, 2.33, 47.68], [0.61, 7.28, 47.58], [6.13, 8.59, 47.57], [5.97, 3.59, 47.53], [2.41, 4.74, 45.85], [0.62, 1.08, 45.79], [0.62, 6.12, 45.65], [5.97, 4.74, 45.59], [5.97, 8.62, 43.91], [6.13, 3.56, 43.87], [0.61, 2.25, 43.86], [0.73, 7.36, 43.75], [6.07, 4.85, 42.08], [2.39, 4.76, 41.97], [0.78, 6.07, 41.96], [4.19, 6.11, 41.92], [0.63, 7.25, 40.24], [2.4, 8.63, 40.18], [5.97, 8.63, 40.04], [0.63, 2.22, 39.98], [0.63, 6.1, 38.3], [4.34, 6.08, 38.26], [5.95, 4.76, 38.25], [2.51, 4.85, 38.14], [0.73, 2.36, 36.5], [0.6, 7.27, 36.38], [6.11, 8.58, 36.35], [5.96, 3.67, 36.27], [2.45, 4.68, 34.57], [0.6, 1.22, 34.35], [0.67, 6.16, 34.41], [6.12, 4.64, 34.21], [6.08, 7.99, 33.47], [6.68, 2.8, 33.15], [0.71, 3.33, 31.29], [0.78, 7.29, 32.45], [2.48, 9.87, 53.57], [5.9, 9.77, 53.42], [4.17, 0.53, 52.66], [0.63, 0.57, 52.61], [4.25, 2.24, 51.47], [6.07, 3.79, 51.55], [2.43, 3.67, 51.4], [4.2, 7.29, 51.18], [4.19, 1.09, 49.53], [0.77, 1.05, 49.48], [2.38, 9.8, 49.47], [6.08, 9.87, 49.38], [4.29, 7.37, 47.68], [4.17, 2.24, 47.58], [2.57, 3.56, 47.57], [2.4, 8.62, 47.53], [5.98, 9.77, 45.85], [4.18, 6.12, 45.79], [4.18, 1.08, 45.65], [2.41, 9.77, 45.59], [2.41, 3.58, 43.91], [2.56, 8.59, 43.87], [4.17, 7.28, 43.86], [4.29, 2.33, 43.75], [2.51, 9.89, 42.08], [5.96, 9.79, 41.97], [4.35, 1.04, 41.96], [0.62, 1.07, 41.92], [4.19, 2.22, 40.24], [5.97, 3.6, 40.18], [2.4, 3.6, 40.04], [4.19, 7.25, 39.98], [4.19, 1.07, 38.3], [0.78, 1.04, 38.26], [2.39, 9.8, 38.25], [6.08, 9.88, 38.14], [4.29, 7.32, 36.42], [4.2, 2.27, 36.37], [2.57, 3.56, 36.35], [2.41, 8.6, 36.34], [5.9, 9.85, 34.71], [4.29, 6.07, 34.4], [3.95, 1.23, 34.32], [2.3, 9.83, 34.47], [2.22, 2.88, 33.17], [2.26, 8.95, 32.5], [4.07, 7.47, 32.6], [4.59, 2.28, 32.42]], "relaxed_positions_A": [[1.28, 0.06, 6.91], [1.28, 4.98, 6.91], [0.22, 7.55, 8.33], [3.94, 2.52, 7.99], [3.37, 0.06, 8.21], [3.37, 4.97, 8.2], [3.49, 7.55, 8.24], [0.11, 2.52, 8.44], [5.58, 9.89, 9.66], [5.58, 5.21, 9.66], [2.05, 0.26, 10.27], [2.05, 4.78, 10.27], [3.64, 7.55, 11.62], [6.74, 2.52, 11.75], [7.12, 0.01, 11.76], [7.12, 5.02, 11.76], [0.34, 7.55, 11.74], [3.58, 2.52, 11.94], [5.17, 9.77, 13.36], [5.17, 5.33, 13.36], [1.61, 0.29, 13.7], [1.61, 4.74, 13.7], [7.1, 7.55, 15.19], [3.97, 2.52, 15.26], [3.56, 0.0, 15.31], [3.56, 5.03, 15.31], [3.16, 7.55, 15.35], [0.03, 2.52, 15.43], [5.52, 9.77, 16.92], [5.52, 5.33, 16.92], [1.95, 0.29, 17.26], [1.95, 4.74, 17.26], [3.59, 7.55, 18.75], [6.72, 2.52, 18.82], [0.0, 0.0, 18.87], [0.0, 5.03, 18.87], [0.41, 7.55, 18.91], [3.54, 2.52, 18.98], [5.17, 9.77, 20.47], [5.17, 5.33, 20.47], [1.61, 0.29, 20.82], [1.61, 4.74, 20.82], [7.1, 7.55, 22.31], [3.97, 2.52, 22.38], [3.56, 0.0, 22.42], [3.56, 5.03, 22.42], [3.16, 7.55, 22.47], [0.03, 2.52, 22.54], [5.52, 9.77, 24.03], [5.52, 5.33, 24.03], [1.95, 0.29, 24.37], [1.95, 4.74, 24.37], [3.55, 7.54, 25.87], [6.83, 2.53, 25.89], [0.02, -0.02, 25.94], [-0.0, 5.05, 25.95], [0.34, 7.53, 25.96], [3.55, 2.51, 26.05], [5.05, 9.91, 27.48], [4.99, 5.12, 27.52], [1.51, 0.15, 28.0], [1.42, 4.84, 28.1], [6.8, 7.56, 29.23], [3.35, 2.47, 29.66], [3.59, 10.04, 29.28], [3.5, 5.05, 29.4], [3.05, 7.53, 29.54], [6.61, 2.5, 29.13], [5.43, 9.91, 31.02], [5.34, 5.22, 31.09], [5.93, 4.89, 53.41], [2.22, 4.79, 53.26], [0.5, 5.61, 52.5], [4.08, 5.66, 52.45], [0.58, 7.33, 51.31], [2.39, 8.87, 51.4], [5.88, 8.76, 51.24], [0.52, 2.31, 51.02], [0.51, 6.18, 49.37], [4.22, 6.14, 49.33], [5.83, 4.82, 49.31], [2.4, 4.89, 49.22], [0.61, 2.39, 47.53], [0.5, 7.33, 47.42], [6.02, 8.64, 47.41], [5.86, 3.64, 47.37], [2.3, 4.79, 45.69], [0.51, 1.14, 45.63], [0.51, 6.17, 45.49], [5.86, 4.79, 45.43], [5.86, 8.67, 43.75], [6.01, 3.61, 43.71], [0.49, 2.3, 43.7], [0.62, 7.42, 43.6], [5.96, 4.9, 41.92], [2.28, 4.81, 41.81], [0.67, 6.13, 41.8], [4.07, 6.16, 41.76], [0.52, 7.31, 40.09], [2.29, 8.69, 40.03], [5.85, 8.69, 39.88], [0.51, 2.27, 39.82], [0.51, 6.16, 38.14], [4.23, 6.13, 38.1], [5.84, 4.82, 38.09], [2.4, 4.9, 37.99], [0.6, 2.4, 36.33], [0.53, 7.38, 36.25], [5.98, 8.65, 36.19], [5.83, 3.73, 36.1], [2.3, 4.72, 34.41], [0.44, 1.23, 34.22], [0.43, 6.01, 34.57], [5.92, 4.7, 34.04], [5.98, 7.84, 33.29], [6.59, 2.84, 33.01], [0.62, 3.42, 31.18], [0.44, 7.64, 31.71], [2.36, 9.92, 53.41], [5.79, 9.82, 53.26], [4.06, 0.58, 52.5], [0.52, 0.63, 52.45], [4.14, 2.3, 51.31], [5.96, 3.84, 51.4], [2.31, 3.72, 51.24], [4.09, 7.34, 51.02], [4.08, 1.14, 49.37], [0.66, 1.11, 49.33], [2.27, 9.85, 49.31], [5.97, 9.93, 49.22], [4.18, 7.42, 47.53], [4.06, 2.3, 47.42], [2.45, 3.61, 47.41], [2.29, 8.68, 47.37], [5.86, 9.82, 45.69], [4.07, 6.17, 45.63], [4.07, 1.13, 45.49], [2.3, 9.82, 45.43], [2.3, 3.64, 43.75], [2.45, 8.65, 43.71], [4.06, 7.33, 43.7], [4.18, 2.38, 43.6], [2.4, 9.94, 41.92], [5.84, 9.85, 41.81], [4.23, 1.09, 41.8], [0.51, 1.13, 41.76], [4.08, 2.27, 40.09], [5.85, 3.65, 40.03], [2.29, 3.65, 39.88], [4.08, 7.31, 39.82], [4.08, 1.12, 38.14], [0.67, 1.1, 38.1], [2.28, 9.85, 38.09], [5.96, 9.93, 37.99], [4.17, 7.37, 36.26], [4.08, 2.29, 36.18], [2.46, 3.6, 36.19], [2.35, 8.69, 36.15], [5.77, 9.81, 34.48], [4.09, 6.16, 34.25], [3.81, 1.2, 34.14], [2.13, 9.82, 34.24], [2.06, 2.89, 33.01], [2.19, 9.14, 32.18], [3.86, 7.5, 32.4], [4.49, 2.35, 32.32]], "largest_force_eV_per_A": 0.075}, "notes_on_the_results": {"warnings": ["The joined cell has rearranged, moving an atom of S in Cu₂SiS₃ by 1.7 Å, and another search could end elsewhere."]}, "run_times": ["structure search with the learned potential PET-MAD and D3 (166 atoms): 378 s on 16 vCPUs (AMD EPYC).", "r²SCAN+rVV10 potentials and edges of a bulk crystal in our DFT code, 2 runs (12 to 20 atoms): 9 to 11 s each on 16 vCPUs (AMD EPYC).", "HSE06 band edges of a bulk crystal in our DFT code (20 atoms): 9 s on 60 vCPUs (AMD EPYC).", "HSE06 band edges of a bulk crystal in our DFT code (12 atoms): 19 s on 16 vCPUs (AMD EPYC).", "r²SCAN+rVV10 relaxation of a slab in our DFT code, 5 runs (70 to 166 atoms): 86 to 1,862 s each on 16 vCPUs (AMD EPYC, Intel Xeon).", "r²SCAN+rVV10 single point of a slab in our DFT code, 5 runs (70 to 166 atoms): 69 to 665 s each on 16 vCPUs (Intel Xeon)."]}